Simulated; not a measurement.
{"formula": "K2RhTe3O12", "space_group": "R-3m", "property": "effective masses", "method": {"name": "r²SCAN without spin–orbit coupling or phonons, as the bare bands' conductivity masses, averaged over each edge's carriers at 300 K", "program": "The DFT code and BoltzTraP2 26.3.1"}, "notes": ["A carrier's mass is the harmonic mean over directions.", "The distance to the next band is the least at one k-point, among the states within 0.1 eV of the edge.", "The masses are averaged over magnetic domains.", "Spin–orbit coupling on its heavy atoms can change the masses markedly.", "The moments are held in their order, which a real crystal may have lost at 300 K. Another order, even of nearly the same energy, can halve or double a heavy mass.", "The remaining notes are on the crystal's structure and ground state.", "The magnetic orders were compared without spin–orbit coupling, which is strong on Rh, and can change which is lowest.", "r²SCAN can choose the wrong magnetic order, or give one to a crystal that really has none."], "caution": "Some of these results are doubtful; see the notes after them.", "values": {"electron_mass_mₑ": 9.3, "electron_masses_by_direction_mₑ": {"in the ab plane": 22, "along c": 4.4}, "electron_density_of_states_mass_mₑ": 8.1, "effective_density_of_conduction_states_at_300_K_per_cm3": 5.8e+20, "distance_to_the_next_conduction_band_of_its_spin_eV": 1.42, "hole_mass_mₑ": 2.7, "hole_masses_by_direction_mₑ": {"in the ab plane": 4.8, "along c": 1.4}, "hole_density_of_states_mass_mₑ": 3.5, "effective_density_of_valence_states_at_300_K_per_cm3": 1.6e+20, "distance_to_the_next_valence_band_of_its_spin_eV": 0.24}, "structure": {"cell": {"a": 7.205, "c": 17.073}, "sites": [["K", "6c", 0, 0, 0.3705], ["Rh", "3a", 0, 0, 0], ["Te", "9d", 0.5, 0, 0.5], ["O", "18h", 0.1314, 0.8686, 0.1904], ["O", "18h", 0.1362, 0.8638, 0.9415]], "relaxed_in": "r²SCAN", "starting_structure": "a guess, made by putting other elements into another crystal's structure, and relaxing or resizing it with learned potentials"}, "ground_state": {"method": "r²SCAN", "program": "dft", "energy_above_hull_meV_per_atom": 0, "magnetic_order": "antiferromagnetic"}, "notes_on_the_results": {"notes": ["The gap of these bands, 0.23 eV, is well under HSE06's, 1.69, but HSE06 can overstate the gaps of such compounds, so either may be the nearer.", "The real crystal may be a metal, without these band edges.", "The magnetic cell is twice as large as the crystal's primitive cell. That folds the bands, so the next band can be the same one, brought from another wavevector.", "The remaining notes are on the crystal's structure and ground state.", "A distortion to a lower symmetry strains the crystal by up to 0.3% and shifts atoms by up to 0.10 Å, which is averaged out in the structure that is given.", "The ground state's band edges weren't searched for again with spin–orbit coupling, so its gap with that may be too wide.", "Without a U, the gap in r²SCAN of a compound with moments on an open d shell can be several times too narrow."], "on_the_method": {"known_error": "We have no test on magnets or on bands as narrow as its electrons', whose masses depend strongly on the functional, and whose real carriers often hop as small polarons."}}, "run_times": {"this_property": ["r²SCAN single point with band energies, 5 runs (36 atoms, 75 k-points, spin-polarised): from 57 s (bands at 34 k-points) to 1.9 min (bands at 184 k-points) on 16 vCPUs, summing to 7.0 min.", "BoltzTraP2, band interpolation and Boltzmann transport (36 atoms, 6 bands, 417 irreducible k-points): 6 s on 4 vCPUs (AMD EPYC).", "Together these used 1.9 vCPU-hours."]}}